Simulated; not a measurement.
{"formula": "FrSbTeO6", "space_group": "Imma", "property": "effective masses", "method": {"name": "r²SCAN without spin–orbit coupling or phonons, as the bare bands' conductivity masses, averaged over each edge's carriers at 300 K", "program": "The DFT code and BoltzTraP2 26.3.1"}, "notes": ["A carrier's mass is the harmonic mean over directions.", "The distance to the next band is the least at one k-point, among the states within 0.1 eV of the edge.", "Coordinates of k are in the reciprocal axes of the conventional cell.", "The remaining notes are on the crystal's structure and ground state.", "Rough estimates, from structures that learned potentials relaxed, put some other structures of this formula higher, and DFT didn't calculate them.", "Nearly all the compounds of Fr from which the hull is built are copies of like elements' compounds, so a missing competing phase is likelier than usual.", "The gap in r²SCAN is typically 20 to 30% too narrow, by our tests."], "caution": "Some of these results are doubtful; see the notes after them.", "structure": {"cell": {"a": 7.234, "b": 7.275, "c": 10.278}, "sites": [["Fr", "4e", 0, 0.25, 0.6242], ["Sb", "4c", 0.25, 0.25, 0.25], ["Te", "4a", 0, 0, 0], ["O", "4e", 0, 0.25, 0.3214], ["O", "4e", 0, 0.25, 0.9321], ["O", "16j", 0.1913, 0.052, 0.1227]], "relaxed_in": "r²SCAN", "starting_structure": "a guess, made by putting other elements into another crystal's structure, with its cell estimated from like compounds, by learned potentials and a fit to DFT's volumes"}, "values": {"electron_mass_mₑ": 0.28, "electron_masses_by_direction_mₑ": {"along a": 0.27, "along c": 0.28, "along b": 0.28}, "electron_density_of_states_mass_mₑ": 0.27, "effective_density_of_conduction_states_at_300_K_per_cm3": 3.5e+18, "conduction_bottom_at": "Γ", "distance_to_the_next_conduction_band_eV": 4.38, "hole_mass_mₑ": 2.7, "hole_masses_by_direction_mₑ": {"along a": 1.6, "along c": 3.1, "along b": 6.1}, "hole_density_of_states_mass_mₑ": 5.4, "effective_density_of_valence_states_at_300_K_per_cm3": 3.1e+20, "valence_top_at": "near k = (0.62, 0.01, 0)", "distance_to_the_next_valence_band_eV": 0.0}, "ground_state": {"method": "r²SCAN", "program": "dft", "energy_above_hull_meV_per_atom": 0, "magnetic_order": "none"}, "notes_on_the_results": {"notes": ["The gap of these bands, 1.49 eV, is well under HSE06's with spin–orbit coupling, 2.48, so a light band's mass is probably too light."], "on_the_method": {"known_error": "These bands' gap is far from HSE06's, which our tests don't cover, and a light band's mass can then be off by a factor of two or more."}}, "run_times": {"this_property": ["r²SCAN single point with band energies, 6 runs (18 atoms, 48 k-points): from 11 s (bands at 38 k-points) to 47 s (bands at 263 k-points) on 16 vCPUs (Intel Xeon), summing to 3.2 min.", "r²SCAN single point with band energies (18 atoms, 48 k-points, bands at 1 k-point): 20 s on 4 vCPUs (Intel Xeon).", "BoltzTraP2, band interpolation and Boltzmann transport (18 atoms, 5 bands, 610 irreducible k-points): 16 s on 4 vCPUs (AMD EPYC).", "Together these used 54 vCPU-minutes."]}}